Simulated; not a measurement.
{"material": "amorphous Si₇₀Sc₂₄Ti₆ oxynitride with 37% N", "family": "silicate, aluminate and oxynitride glasses", "design": {"Al": 0, "Mg": 0, "Sr": 0, "La": 0, "Y": 0, "Sc": 24, "Ta": 0, "Ti": 6, "nitrogen": 37}, "nominal_atomic_percent": {"Si": 27.06, "Sc": 9.28, "Ti": 2.32, "O": 38.64, "N": 22.7}, "method": "One small cell of this glass, which a learned potential quenched from the melt. r²SCAN in the DFT code relaxed the atoms without spin, in a cell whose volume the potential had set, and HSE06 was run on the result. A gap lies between a cell's highest filled and lowest empty levels at Γ, so tail and defect states count. The formation energy is from the elements' crystals and O₂ and N₂ molecules, with no correction. The quench is many orders of magnitude faster than any real melt's, and the glass has no hydrogen or pores, so a deposited film may be denser or lighter. This composition may crystallise, unmix or lose nitrogen when it is really melted.", "check_against_measurements": "None of these values has been checked against measurements.", "atoms_in_the_cell": {"N": 18, "O": 31, "Sc": 8, "Si": 21, "Ti": 2}, "shows_crystalline_order": false, "formation_energy_ev_per_atom": -2.351, "r2scan_gap_ev": 2.806, "hse06_gap_ev": 3.917, "relaxation": {"converged": true, "steps": 11, "energy_change_ev": -0.186, "largest_force_left_ev_per_angstrom": 0.029}, "structure_from_the_learned_potential": {"cubic_cell_side_angstrom": 10.016, "positions_angstrom": {"N": [[9.234, 6.621, 3.114], [8.278, 5.778, 0.81], [7.279, 4.649, 3.399], [7.763, 1.485, 2.503], [1.981, 5.948, 2.754], [3.669, 8.145, 2.467], [5.434, 5.329, 8.675], [3.492, 1.712, 6.094], [3.193, 4.18, 7.38], [6.39, 7.193, 2.656], [4.127, 7.565, 7.596], [1.091, 2.397, 6.549], [9.726, 3.816, 2.585], [1.792, 9.463, 6.724], [8.662, 7.831, 8.862], [5.416, 2.106, 1.18], [0.65, 7.292, 0.73], [1.728, 0.446, 1.707]], "O": [[9.833, 1.343, 4.332], [0.733, 4.948, 9.339], [9.037, 0.658, 6.694], [1.078, 8.519, 3.247], [5.223, 7.611, 0.217], [2.933, 3.546, 0.788], [3.068, 6.157, 9.756], [2.96, 7.173, 4.994], [8.0, 5.709, 7.285], [6.628, 0.573, 9.249], [5.016, 2.6, 8.606], [5.539, 4.043, 6.295], [5.245, 4.779, 1.523], [2.615, 8.95, 9.257], [6.91, 8.384, 7.223], [4.537, 5.699, 3.728], [9.214, 7.69, 6.117], [7.433, 3.053, 9.398], [2.149, 1.469, 8.679], [2.407, 4.259, 4.904], [8.435, 9.08, 3.819], [5.852, 9.643, 1.881], [3.0, 0.159, 4.076], [1.464, 7.072, 7.997], [8.502, 3.162, 5.553], [5.428, 1.22, 3.943], [4.97, 9.427, 5.769], [3.724, 3.089, 3.049], [9.669, 0.339, 9.974], [8.417, 8.492, 1.424], [5.823, 6.696, 5.725]], "Sc": [[1.895, 3.915, 2.901], [0.021, 9.184, 5.288], [8.251, 9.915, 8.511], [7.45, 4.961, 9.17], [9.409, 0.262, 2.204], [3.92, 5.712, 5.881], [2.052, 3.55, 9.053], [7.143, 4.918, 5.618]], "Si": [[3.259, 6.773, 3.46], [4.35, 3.361, 1.604], [5.444, 8.076, 6.534], [2.578, 3.202, 6.079], [6.179, 2.054, 9.641], [1.462, 6.39, 9.496], [8.686, 5.165, 2.361], [9.601, 1.961, 5.873], [6.1, 1.125, 2.432], [7.988, 7.826, 2.916], [2.505, 8.307, 7.74], [8.966, 7.294, 0.368], [4.496, 6.662, 9.115], [5.912, 5.537, 2.802], [8.248, 7.334, 7.33], [0.766, 7.026, 2.459], [4.269, 0.663, 4.96], [4.861, 3.99, 7.803], [2.155, 1.044, 7.039], [2.488, 9.399, 2.777], [5.248, 8.176, 1.751]], "Ti": [[1.478, 0.185, 9.949], [8.468, 2.843, 3.531]]}}, "structure_relaxed_by_dft": {"cubic_cell_side_angstrom": 10.016, "positions_angstrom": {"N": [[9.236, 6.62, 3.121], [8.269, 5.773, 0.815], [7.284, 4.647, 3.417], [7.773, 1.542, 2.446], [1.996, 5.931, 2.733], [3.692, 8.127, 2.46], [5.424, 5.328, 8.687], [3.474, 1.699, 6.092], [3.195, 4.185, 7.387], [6.407, 7.177, 2.646], [4.109, 7.561, 7.583], [1.096, 2.401, 6.588], [9.731, 3.816, 2.604], [1.755, 9.459, 6.735], [8.654, 7.833, 8.853], [5.396, 2.084, 1.192], [0.647, 7.287, 0.731], [1.696, 0.397, 1.69]], "O": [[9.808, 1.432, 4.353], [0.779, 4.932, 9.34], [9.044, 0.678, 6.698], [1.125, 8.49, 3.275], [5.248, 7.632, 0.202], [2.955, 3.546, 0.777], [3.078, 6.202, 9.785], [2.959, 7.145, 4.979], [7.97, 5.722, 7.269], [6.629, 0.575, 9.24], [4.977, 2.587, 8.625], [5.572, 4.012, 6.329], [5.275, 4.752, 1.514], [2.629, 8.928, 9.263], [6.889, 8.38, 7.197], [4.544, 5.69, 3.713], [9.191, 7.736, 6.128], [7.394, 3.068, 9.423], [2.17, 1.454, 8.69], [2.394, 4.264, 4.921], [8.456, 9.109, 3.781], [5.884, 9.633, 1.914], [3.036, 0.199, 4.019], [1.445, 7.065, 8.006], [8.507, 3.204, 5.597], [5.467, 1.244, 3.964], [4.946, 9.4, 5.72], [3.731, 3.12, 3.068], [9.659, 0.356, 9.957], [8.414, 8.486, 1.41], [5.791, 6.681, 5.724]], "Sc": [[1.906, 3.914, 2.918], [9.978, 9.218, 5.284], [8.253, 9.925, 8.518], [7.443, 4.96, 9.176], [9.362, 0.272, 2.075], [3.898, 5.723, 5.882], [2.083, 3.53, 9.056], [7.147, 4.888, 5.636]], "Si": [[3.277, 6.751, 3.443], [4.347, 3.354, 1.619], [5.426, 8.072, 6.513], [2.575, 3.206, 6.091], [6.15, 2.048, 9.648], [1.48, 6.38, 9.501], [8.677, 5.157, 2.364], [9.595, 2.009, 5.912], [6.112, 1.132, 2.443], [7.998, 7.827, 2.906], [2.483, 8.3, 7.743], [8.963, 7.283, 0.356], [4.498, 6.67, 9.118], [5.922, 5.514, 2.798], [8.221, 7.336, 7.335], [0.772, 7.021, 2.462], [4.281, 0.678, 4.952], [4.85, 3.983, 7.82], [2.151, 1.035, 7.051], [2.504, 9.38, 2.765], [5.268, 8.171, 1.746]], "Ti": [[1.495, 0.146, 9.934], [8.498, 2.831, 3.551]]}}, "run_times": ["a learned potential's quench at 7 K/ps in LAMMPS, 4 melts to a run, 4 runs (401 atoms): 4,217 to 4,307 s each on 4 vCPUs (AMD EPYC).", "a learned potential's quench of 6 small cells in LAMMPS (80 atoms): 240 s on 4 vCPUs (AMD EPYC).", "r²SCAN relaxation, 6 runs (80 to 83 atoms): 33 to 73 s each on 16 vCPUs (AMD EPYC, Intel Xeon).", "r²SCAN single point, 6 runs (80 to 83 atoms): 6 to 10 s each on 16 vCPUs (AMD EPYC, Intel Xeon).", "HSE06 single point, 6 runs (80 to 83 atoms): 14 to 51 s each on 16 vCPUs (AMD EPYC, Intel Xeon)."]}